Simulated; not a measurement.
{"property": "binding of a point defect to a dislocation", "host": "Al", "host_structure": "fcc", "dislocation": "1/2⟨110⟩ 60° dislocation", "burgers_vector": "1/2⟨110⟩, 2.84 Å long", "line": "⟨110⟩", "glide_plane": "{111}", "defect": "Sb in place of Al", "series": ["Substitutes for Al, and its vacancy, at the 1/2⟨110⟩ 60° dislocation in Al, by defect", "Sb in place of Al at the dislocations of Al, by dislocation", "Substitutional Sb at the 1/2⟨110⟩ 60° dislocation in fcc elements, by host"], "definition": "The defect's energy in the perfect crystal less that at its best place found at the core, each over the same cell without it, so that a positive value means attraction. The defect is defined by the atoms added and removed, and may take any shape.", "cell": "A periodic cell of 630 atoms, 8.5 Å long along the line, has two straight dislocations of opposite sign. Each lies 24 Å from the nearest other, and the cell was strained to cancel its mean normal stresses across the line, which leaves shear stresses of up to 0.4 GPa. Like dislocations repeat every 43 Å on a glide plane, which makes a split or spread core narrower than a lone one. One dislocation takes the defect.", "method": "Plane-wave PAW DFT in our DFT code, at 0 K, with no vibrations or spin–orbit coupling. Every run has a cutoff of 330 eV (the middle of its fade, and below the program's default for many elements) and Gaussian smearing of 0.25 eV. PBEsol relaxed the structures, at its own lattice. The values in r²SCAN and RPBE are single points on those, scaled to each one's own volume. Each supercell's energy follows our DFT code's search for lower electronic states, magnetic ones included. The reference is a perfect supercell of 243 atoms with the same length along the line. Forces are under 0.02 eV/Å, with the atoms over 11 Å across the line from the defect held, on a 1×1×2 k-mesh that is shifted by a quarter step. Half-shifted meshes of 2×2×7 and 3×3×7 in the two cells, run from the same moments with no new search, change PBEsol's binding by -0.03 eV, which is added to each method's value. They also decide between places within 0.08 eV.", "search": "At the core the learned potential PET-MAD made 39 relaxations, from unlike sites and from random leaps. DFT relaxed 6 structures: the lowest of those and some sites picked for their strain or bonding. The perfect crystal was searched likewise, with 1 in DFT.", "known_errors": "This kind of calculation narrowly missed its check against measurements. r²SCAN gave 9 of 13 bindings within a factor of 1.5 (median error 18%), while H in Al, N in Fe, O in Ta and Ag in Al were 36 to 70% too weak. Differences between like cases had 13 of 16 signs right, but a median error of 53%, where 50% was allowed. That covers only the hosts Al, Fe, Ni, Cu, Ag, Ta and W. In a test with embedded-atom potentials, this cell bound a vacancy 15% more strongly in Al and 26% more strongly in Cu than a cell over twice as wide. In 5 DFT repeats, a line at least half as long again changed the binding by 0.015 eV (3%) on average. In 11 random cases, a search twice as wide and from another seed changed none by over 0.03 eV (3%). On nine bindings in Al, Cu, Mo and W, eight of them in smaller cells, r²SCAN in VASP differed by 0.012 eV (2%) on average, and by at most 0.035 eV (9%). On 27 in Al, Nb and Ta it differed by 0.029 eV (4%) on average, and most for Fe, whose moments differed too: by 0.12 eV (14%) in Ta, and by 0.23 eV in Nb, where our DFT code found no binding. In 58 tests of r²SCAN, PBEsol and RPBE on small cells, these settings gave forces within 0.5% of those at 600 eV with the default cores.", "binding_energy_eV": {"PBEsol": 0.47, "r²SCAN": 0.57, "RPBE": 0.48}, "agreement": "All find attraction. They span 0.10 eV, or 20% of their mean size.", "by_place": {"about": "PBEsol's binding at each unlike place that it relaxed, on the relaxations' mesh, plus the finer meshes' change of the best place's binding. So the other rows can be 0.1 eV off.", "columns": ["x from the core's middle (Å)", "y", "the clean site's volume (% over the crystal's)", "nearest atoms", "binding (eV)"], "rows": [[0.1, 1.4, 7.1, "12 Al at 2.84–3.37 Å", 0.47], [-2.4, 1.4, 8.2, "13 Al at 2.86–3.46 Å", 0.45], [2.8, 1.4, 6.3, "12 Al at 2.85–3.41 Å", 0.45], [6.2, -12.6, -0.1, "12 Al at 2.90–2.96 Å", 0.0, "between the dislocations"], [-2.6, -0.9, -2.3, "11 Al at 2.80–3.06 Å", -0.04], [-1.9, -3.4, -2.6, "12 Al at 2.83–3.03 Å", -0.11]]}, "structures_in_PBEsol": {"about": "Of the main states. Atoms are given in Å from the guest, with z along the line, and at the core y normal to {111}. The crystal's nearest neighbours are 2.84 Å apart. A Löwdin charge depends on its basis, and suits only a comparison of the two places.", "clean_core": {"atoms_unlike_the_crystal's_by_common_neighbour_analysis_in_2.84_ang_of_line": {"hcp": 4, "other": 4}}, "at_the_core": {"ang_from_the_core's_middle": 1.4, "side": "away from the extra half-plane (stretched)", "clean_site's_Voronoi_volume_percent_over_the_crystal's": 7.1, "nearest_atoms": "12 Al at 2.84–3.37 Å", "ang_off_its_site": 0.09, "host_atoms_that_moved_over_0.3_bonds": 0, "Lowdin_charge_e": 0.3, "moment_added_to_the_cell_muB": 0.0, "atoms": ["Sb 0.00 0.00 0.00", "Al -1.07 2.24 -1.38", "Al -0.45 -2.57 1.18", "Al 0.14 -0.05 2.88", "Al -1.02 2.22 1.58", "Al -0.04 -0.11 -2.92", "Al 1.87 2.22 0.33", "Al -0.46 -2.55 -1.69", "Al 2.89 -0.06 -1.11", "Al 1.88 -2.50 -0.34", "Al -2.90 -0.06 1.33", "Al -2.89 -0.07 -1.53", "Al 2.89 -0.04 1.74", "Al -2.76 -2.47 -0.20", "Al 1.69 2.15 -2.51", "Al 1.86 -2.44 2.50", "Al 1.76 2.20 3.15", "Al -3.59 2.26 0.03"]}, "in_the_perfect_crystal": {"nearest_atoms": "12 Al at 2.90–2.94 Å", "ang_off_its_site": 0.0, "host_atoms_that_moved_over_0.3_bonds": 0, "Lowdin_charge_e": 0.33, "moment_added_to_the_cell_muB": 0.0, "atoms": ["Sb 0.00 0.00 0.00", "Al 0.00 0.00 2.90", "Al 0.00 0.00 -2.90", "Al -0.85 2.40 1.46", "Al -2.54 0.00 1.46", "Al 2.54 0.00 -1.46", "Al 2.54 0.00 1.46", "Al 0.85 -2.40 -1.46", "Al -2.54 0.00 -1.46", "Al -0.85 2.40 -1.46", "Al 0.85 -2.40 1.46", "Al 1.69 2.40 0.00", "Al -1.69 -2.40 0.00", "Al 1.63 2.31 2.83", "Al -1.63 -2.31 -2.83", "Al 1.63 2.31 -2.83", "Al -1.63 -2.31 2.83", "Al -3.27 2.32 0.00", "Al 3.27 -2.32 0.00"]}}, "run_times": ["PBEsol relaxation of the host alone in the dipole's cell, with a search for lower electronic states, in our DFT code (630 atoms): 513 s on 32 vCPUs (AMD EPYC).", "a search of a defect's sites and shapes, with the learned potential PET-MAD, 2 runs (243 to 630 atoms): 108 to 158 s each on 16 vCPUs (Intel Xeon).", "PBEsol relaxation of the defect in the dipole's cell, with a search for lower electronic states, in our DFT code, 6 runs (630 atoms): 33 to 36 s each on one H100.", "PBEsol single point of the host alone in the dipole's cell, on a finer mesh, in our DFT code (630 atoms): 22 s on one H100.", "PBEsol single point of the defect in the dipole's cell, on a finer mesh, in our DFT code, 3 runs (630 atoms): 24 to 25 s each on one H100.", "r²SCAN single point of the defect in the dipole's cell, with a search for lower electronic states, in our DFT code (630 atoms): 36 s on one H100.", "r²SCAN single point of the host alone in the dipole's cell, with a search for lower electronic states, in our DFT code (630 atoms): 591 s on 32 vCPUs (AMD EPYC).", "RPBE single point of the defect in the dipole's cell, with a search for lower electronic states, in our DFT code (630 atoms): 27 s on one H100.", "RPBE single point of the host alone in the dipole's cell, with a search for lower electronic states, in our DFT code (630 atoms): 409 s on 32 vCPUs (AMD EPYC).", "PBEsol relaxation of the host alone in the perfect supercell, with a search for lower electronic states, in our DFT code (243 atoms): 136 s on 8 vCPUs (AMD EPYC).", "PBEsol relaxation of the defect in the perfect supercell, with a search for lower electronic states, in our DFT code (243 atoms): 12 s on one H100.", "PBEsol single point of the host alone in the perfect supercell, on a finer mesh, in our DFT code (243 atoms): 67 s on 32 vCPUs (AMD EPYC).", "PBEsol single point of the defect in the perfect supercell, on a finer mesh, in our DFT code (243 atoms): 11 s on one H100.", "r²SCAN single point of the defect in the perfect supercell, with a search for lower electronic states, in our DFT code (243 atoms): 11 s on one H100.", "r²SCAN single point of the host alone in the perfect supercell, with a search for lower electronic states, in our DFT code (243 atoms): 176 s on 8 vCPUs (AMD EPYC).", "RPBE single point of the defect in the perfect supercell, with a search for lower electronic states, in our DFT code (243 atoms): 10 s on one H100.", "RPBE single point of the host alone in the perfect supercell, with a search for lower electronic states, in our DFT code (243 atoms): 156 s on 8 vCPUs (AMD EPYC)."]}